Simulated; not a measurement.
{"series": "Adsorption of compounds of Mo on bare AlN(10-10)", "what_changes": "the ligands", "about": "These values are gathered from the members' own records, and the series may have further members that aren't given here. A pair of members is compared in the methods that have both. The methods disagree on it if two put it in opposite orders, each by more than any stated margin, and it's otherwise too close to tell if one is within that margin. Signs are counted likewise. A percentage is null where the mean size is within the margin. Agreement between methods doesn't show that they're right.", "quantities": [{"quantity": "adsorption energy, in eV", "methods_and_checks": ["Plane-wave PAW DFT, with one adsorbate in a periodic slab's cell. A learned potential proposed the poses, r²SCAN+rVV10 relaxed the best, and the other functionals took its lowest structure, which they relaxed again on metals and left as it was elsewhere, so another form may be lower in them. Each value is for the lowest structure found in which the adsorbate stays whole, counted from the clean slab and the free adsorbate, and is negative for binding. A member that reacted in every start, or in effect in its lowest structure, is missing. Reactions weren't searched for and no barrier was calculated, so a member with no remark on a lower product may be only metastable too. Members can also differ in their cell, as each one's coverage shows, and unlike surfaces in their slab's thickness and in how fully they're ended."], "members": [{"member": "MoO2Cl2", "note": "1.1 per nm²; Mo bonded to the surface's N at 1.94 Å, with 1 Mo–Cl bond much stretched; the search also met a lower product of a reaction, at -4.87 eV in r²SCAN+rVV10; its class is unchecked against measurements; its own record has a doubt", "r²SCAN+rVV10": -4.54, "rev-vdW-DF2": -4.11, "RPBE-D3": -4.23, "HSE06-D3": -4.84, "ωB97M-V": -4.51}, {"member": "MoCl5", "note": "1.1 per nm²; Cl bonded to the surface's Al at 2.21 Å, with 2 Mo–Cl bonds much stretched; the search also met a lower product of a reaction, at -6.67 eV in r²SCAN+rVV10; its class is unchecked against measurements; its own record has a doubt", "r²SCAN+rVV10": -6.05, "rev-vdW-DF2": -5.17, "RPBE-D3": -5.4, "HSE06-D3": -6.61, "ωB97M-V": -6.47}, {"member": "MoF6", "note": "1.1 per nm²; F bonded to the surface's Al at 1.76 Å; the search also met a lower product of a reaction, at -7.34 eV in r²SCAN+rVV10; its class is unchecked against measurements", "r²SCAN+rVV10": -2.97, "rev-vdW-DF2": -2.24, "RPBE-D3": -2.35, "HSE06-D3": -3.29, "ωB97M-V": -3.34}, {"member": "Mo(CO)6", "note": "1.1 per nm²; C bonded to the surface's N at 1.35 Å, with 1 Al–N bond of the slab opened; its class is unchecked against measurements", "r²SCAN+rVV10": -3.95, "rev-vdW-DF2": -3.44, "RPBE-D3": -2.99, "HSE06-D3": -4.01, "ωB97M-V": -3.4}], "agreement": {"margin": 0.05, "all methods": {"on_each_member's_sign": {"agree": 4, "disagree": 0}, "on_each_pair's_order": {"agree": 6, "disagree": 0}}, "rev-vdW-DF2 against r²SCAN+rVV10": {"on_each_member's_sign": {"agree": 4, "disagree": 0}, "on_each_pair's_order": {"agree": 6, "disagree": 0}, "mean_difference": 0.637, "mean_absolute_difference_as_percent_of_the_mean_size": 14.6, "mean_absolute_difference_in_changes_between_members_as_percent_of_their_mean_size": 16.0}, "RPBE-D3 against r²SCAN+rVV10": {"on_each_member's_sign": {"agree": 4, "disagree": 0}, "on_each_pair's_order": {"agree": 6, "disagree": 0}, "mean_difference": 0.635, "mean_absolute_difference_as_percent_of_the_mean_size": 14.5, "mean_absolute_difference_in_changes_between_members_as_percent_of_their_mean_size": 20.1}, "HSE06-D3 against r²SCAN+rVV10": {"on_each_member's_sign": {"agree": 4, "disagree": 0}, "on_each_pair's_order": {"agree": 6, "disagree": 0}, "mean_difference": -0.31, "mean_absolute_difference_as_percent_of_the_mean_size": 7.1, "mean_absolute_difference_in_changes_between_members_as_percent_of_their_mean_size": 15.5}, "ωB97M-V against r²SCAN+rVV10": {"on_each_member's_sign": {"agree": 4, "disagree": 0}, "on_each_pair's_order": {"agree": 6, "disagree": 0}, "mean_difference": -0.0525, "mean_absolute_difference_as_percent_of_the_mean_size": 7.8, "mean_absolute_difference_in_changes_between_members_as_percent_of_their_mean_size": 33.7}}}]}